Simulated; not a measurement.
{"formula": "Cs12PaO7", "space_group": "R-3", "property": "a calculation that gave no result", "of": {"calculation": "the spins' linear response", "settings": {"transition": "Curie", "functional": "r2SCAN"}}, "method": {"name": "the spins' linear response, for the crystal as relaxed in r²SCAN+rVV10", "program": "dft"}, "notes": ["The remaining notes are on the crystal's structure and ground state.", "Few compounds of Pa have been made, so a missing competing phase is likelier than usual.", "Without a U, r²SCAN+rVV10 can turn an insulating oxide or halide with moments into a metal."], "caution": "The crystal's structure or ground state is in some doubt; see the notes after the results.", "structure": {"cell": {"a": 17.437, "c": 10.197}, "sites": [["Cs", "18f", 0.0335, 0.1394, 0.3269], ["Cs", "18f", 0.0786, 0.8251, 0.0069], ["Pa", "3a", 0, 0, 0], ["O", "3b", 0, 0, 0.5], ["O", "18f", 0.0282, 0.1161, 0.8788]], "relaxed_in": "r²SCAN+rVV10", "starting_structure": "a guess, made by putting other elements into another crystal's structure, and relaxing or resizing it with learned potentials"}, "ground_state": {"method": "r²SCAN+rVV10", "program": "dft", "energy_above_hull_meV_per_atom": 14, "magnetic_order": "ferromagnetic", "kind_of_order_is_decided_in_this_method": false}, "notes_on_the_results": {"notes": ["The calculation in r²SCAN gave no ordering temperature. The response couldn't be completed, as happens where a moment dies on the finer mesh or the state is unstable, so there are no values.", "The remaining notes are on the crystal's structure and ground state.", "The magnetic order is undecided, since a rougher run with opposed spins, which are slight within the atomic spheres, ended near or below parallel spins and wasn't followed up. DFT often gives a metal weak moments that the real one lacks, so this one's may not be real.", "The ground state's Fermi level lies about 1.2 eV above a gap of about 0.4 eV, with 3 electrons between them for every 20 atoms. DFT can miss strong correlation in the 5f bands of protactinium, so the real states at the Fermi level may be quite different."]}, "run_times": {"this_calculation": ["r²SCAN single point (20 atoms, 3×3×3 k-mesh, spin-polarised, light settings): 18 s on 16 vCPUs (Intel Xeon).", "r²SCAN single point with exchange couplings, stopped by an error (20 atoms, 5×5×5 k-mesh, spin-polarised): 2.8 min on 32 vCPUs (Intel Xeon).", "Together these used 94 vCPU-minutes."]}}